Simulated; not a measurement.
{"step": "CHOH* → COH* + H*", "face": "RhAl(110)", "method": "r²SCAN+rVV10 single points in two plane-wave PAW programs, our DFT code and VASP 6.6.1 (at 600 eV, mostly on its GW or hard potentials, with real-space projectors and from a rough start in RPBE), on a saddle and the minima on its two sides, as rev-vdW-DF2 made them from a learned potential's path. They share the slab of 64 atoms, the k-mesh and the smearing. Both values are without spin, so that they can be compared. rev-vdW-DF2 found no moment at the saddle, though r²SCAN may have a lower, magnetic state. The minima needn't be the lowest states of the reactants and products, and a star marks what is adsorbed. This tests the programs, and says nothing of the functional's own error.", "bonded": {"before": "C to 1 Rh", "top": "C to 2 Rh; H to 1 Rh", "after": "C to 2 Rh; H to 2 Rh"}, "top_above_the_minimum_before_it_eV": {"our DFT code": 0.492, "VASP": 0.498, "difference": "0.006 eV, 1.2% of their mean size"}, "top_above_the_minimum_after_it_eV": {"our DFT code": 0.884, "VASP": 0.882, "difference": "0.002 eV, 0.2% of their mean size"}, "run_times": ["r²SCAN+rVV10 single point on a slab in our DFT code, with a search for lower electronic states, 3 runs (68 atoms): 76 to 272 s each on 16 vCPUs (AMD EPYC, Intel Xeon)."]}